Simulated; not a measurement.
{"formula": "Ba7Al(BO3)6", "space_group": "R-3", "property": "Bader charges", "method": {"name": "r²SCAN, with Bader's analysis of the density", "program": "our DFT code", "known_error": "In our tests on over 100 crystals, our DFT code's and VASP's mean charges of an element differed by 0.01 e in the median, and by about 0.3 e at most, in perchlorates, where our DFT code's match a calculation with all the electrons."}, "notes": ["Sites are numbered by element in the order of the structure's list, and are given only where an element's atoms differ by 0.05 e or more.", "A Bader charge is not an oxidation state: in a salt it's usually smaller, and in an alloy it also counts how the atoms share the space.", "Our own script averages the atoms' charges, and gives any maximum of the density on a bond between two like atoms of a non-metal or metalloid to those atoms.", "Electrons between the atoms, as in an electride, count as an atom's unless the density has a maximum there.", "The remaining notes are on the crystal's structure and ground state.", "Without a U, r²SCAN can turn an insulating oxide or halide with moments into a metal.", "r²SCAN can give a metal moments that are too large, or that the real one lacks, and can choose the wrong order."], "caution": "The crystal's structure or ground state is in some doubt; see the notes after the results.", "values": {"mean_charges_e": {"Ba": 1.63, "Al": 2.61, "B": 2.39, "O": -1.58}, "charges_of_unlike_sites_e": {"O1": -1.56, "O2": -1.62, "O3": -1.55}, "mean_basin_volumes_Å3": {"Ba": 24.0, "Al": 3.3, "B": 1.6, "O": 15.9}}, "structure": {"cell": {"a": 13.037, "c": 9.512}, "sites": [["Ba", "3a", 0, 0, 0], ["Ba", "18f", 0.0424, 0.4725, 0.2984], ["Al", "3b", 0, 0, 0.5], ["B", "18f", 0.0587, 0.1884, 0.2575], ["O", "18f", 0.0087, 0.2535, 0.2116], ["O", "18f", 0.0351, 0.1396, 0.3917], ["O", "18f", 0.0382, 0.8637, 0.1727]], "relaxed_in": "r²SCAN", "starting_structure": "a guess, made by putting other elements into another crystal's structure, and relaxing or resizing it with learned potentials"}, "ground_state": {"method": "r²SCAN", "program": "our DFT code", "energy_above_hull_meV_per_atom": 11, "magnetic_order": "ferromagnetic", "kind_of_order_is_decided_in_this_method": false}, "notes_on_the_results": {"notes": ["The remaining notes are on the crystal's structure and ground state.", "The magnetic order is undecided, since no order with opposed spins was tried.", "The ground state's Fermi level lies less than 0.1 eV below a gap of about 5.1 eV, with 1 hole between them for every 32 atoms. A functional without exact exchange, or a high symmetry, can spread out a carrier that the real crystal traps."]}, "run_times": {"this_property": ["Our DFT code, r²SCAN single point with Bader charges (32 atoms, 6×6×6 k-mesh, spin-polarised): 80 s on 16 vCPUs (AMD EPYC)."]}}